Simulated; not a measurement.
{"formula": "Zr2CuAl3", "space_group": "R-3m", "property": "a calculation that gave no result", "of": {"calculation": "magnetocrystalline anisotropy", "settings": {"functional": "r2SCAN", "self-consistent": false}}, "method": {"name": "magnetocrystalline anisotropy, for the crystal as relaxed in r²SCAN", "program": "dft"}, "caution": "The crystal's structure or ground state is in some doubt; see the notes after the results.", "structure": {"cell": {"a": 5.311, "c": 12.464}, "sites": [["Zr", "6c", 0, 0, 0.3767], ["Cu", "3a", 0, 0, 0], ["Al", "9d", 0.5, 0, 0.5]], "relaxed_in": "r²SCAN", "starting_structure": "a guess, made by putting other elements into another crystal's structure, and relaxing or resizing it with learned potentials"}, "ground_state": {"method": "r²SCAN", "program": "dft", "energy_above_hull_meV_per_atom": 0, "magnetic_order": "ferromagnetic"}, "notes_on_the_results": {"notes": ["The anisotropy is not settled, since the spins' response to spin–orbit coupling could not be solved.", "The remaining notes are on the crystal's structure and ground state.", "Learned potentials relaxed some other structures of this formula and put them higher, and DFT didn't calculate them, so one may still be lower.", "DFT often gives a metal weak moments that the real one lacks, so this one's may not be real."]}, "run_times": {"this_calculation": ["r²SCAN single point with force-theorem magnetic anisotropy, stopped by an error (6 atoms, 7×7×7 k-mesh, spin-polarised): 12 s on 16 vCPUs (AMD EPYC)."]}}